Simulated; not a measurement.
{"series": "Paramagnetic pairs with Si on a site of Zn in wurtzite ZnO, at the charge +2", "what_changes": "its partner (a small v is a vacancy)", "about": "These values are gathered from the members' own records, and the series may have further members that aren't given here. A pair of members is compared in the methods that have both. The methods disagree on it if two put it in opposite orders, each by more than any stated margin, and it's otherwise too close to tell if one is within that margin. Signs are counted likewise. A percentage is null where the mean size is within the margin. Agreement between methods doesn't show that they're right.", "quantities": [{"quantity": "the principal hyperfine coupling of ¹⁷O, for the shell and along the axis where it's largest in HSE06, in MHz", "methods_and_checks": ["These are calculated by DFT in VASP, in HSE06, a dielectric-dependent PBE0, r²SCAN and PBEsol, all at HSE06's static structure, with no spin–orbit coupling. Even in the hybrids, a small isotropic part can be off by tens of per cent or more for that reason, as each record's tests on radicals show. Each cell has one k-point. For the same spin density a coupling goes as 1/S. Against measured couplings, HSE06's median error in size was 7% for nuclei other than transition-metal guests' own, which passed our check, and 39% for those, which missed it: d³ and d⁵ ions were too small, and the d⁷ and d⁸ ions of Co, Ni and Cu too large."], "members": [{"member": "Ag_Zn, S = 1/2", "HSE06": -132.0, "DD-PBE0": -130.0, "r²SCAN": -124.0, "PBEsol": -90.9}, {"member": "Cu_Zn, S = 1/2", "note": "the PAW file's error in its metal's a is large", "HSE06": -73.0, "DD-PBE0": -73.9, "r²SCAN": -85.1, "PBEsol": -72.5}, {"member": "v_Zn, S = 1", "HSE06": -153.0, "DD-PBE0": -150.0, "r²SCAN": -122.0, "PBEsol": -67.0}], "agreement": {"margin": 1.0, "all methods": {"on_each_member's_sign": {"agree": 3, "disagree": 0}, "on_each_pair's_order": {"agree": 1, "disagree": 2}}, "DD-PBE0 against HSE06": {"on_each_member's_sign": {"agree": 3, "disagree": 0}, "on_each_pair's_order": {"agree": 3, "disagree": 0}, "mean_difference": 1.37, "mean_absolute_difference_as_percent_of_the_mean_size": 1.6, "mean_absolute_difference_in_changes_between_members_as_percent_of_their_mean_size": 4.9}, "r²SCAN against HSE06": {"on_each_member's_sign": {"agree": 3, "disagree": 0}, "on_each_pair's_order": {"agree": 2, "disagree": 1}, "mean_difference": 8.97, "mean_absolute_difference_as_percent_of_the_mean_size": 14.3, "mean_absolute_difference_in_changes_between_members_as_percent_of_their_mean_size": 53.9}, "PBEsol against HSE06": {"on_each_member's_sign": {"agree": 3, "disagree": 0}, "on_each_pair's_order": {"agree": 1, "disagree": 2}, "mean_difference": 42.5, "mean_absolute_difference_as_percent_of_the_mean_size": 35.6, "mean_absolute_difference_in_changes_between_members_as_percent_of_their_mean_size": 106.9}}}, {"quantity": "the principal hyperfine coupling of ⁶⁷Zn, for the shell and along the axis where it's largest in HSE06, in MHz", "methods_and_checks": ["These are calculated by DFT in VASP, in HSE06, a dielectric-dependent PBE0, r²SCAN and PBEsol, all at HSE06's static structure, with no spin–orbit coupling. Even in the hybrids, a small isotropic part can be off by tens of per cent or more for that reason, as each record's tests on radicals show. Each cell has one k-point. For the same spin density a coupling goes as 1/S. Against measured couplings, HSE06's median error in size was 7% for nuclei other than transition-metal guests' own, which passed our check, and 39% for those, which missed it: d³ and d⁵ ions were too small, and the d⁷ and d⁸ ions of Co, Ni and Cu too large."], "members": [{"member": "Ag_Zn, S = 1/2", "HSE06": -9.61, "DD-PBE0": -9.54, "r²SCAN": -11.6, "PBEsol": -8.83}, {"member": "Cu_Zn, S = 1/2", "note": "the PAW file's error in its metal's a is large", "HSE06": 3.0, "DD-PBE0": 3.17, "r²SCAN": 2.64, "PBEsol": 4.16}, {"member": "v_Zn, S = 1", "HSE06": -12.2, "DD-PBE0": -12.4, "r²SCAN": -13.4, "PBEsol": -10.5}], "agreement": {"margin": 1.0, "all methods": {"on_each_member's_sign": {"agree": 3, "disagree": 0}, "on_each_pair's_order": {"agree": 3, "disagree": 0}}, "DD-PBE0 against HSE06": {"on_each_member's_sign": {"agree": 3, "disagree": 0}, "on_each_pair's_order": {"agree": 3, "disagree": 0}, "mean_difference": 0.0133, "mean_absolute_difference_as_percent_of_the_mean_size": 1.8, "mean_absolute_difference_in_changes_between_members_as_percent_of_their_mean_size": 2.4}, "r²SCAN against HSE06": {"on_each_member's_sign": {"agree": 3, "disagree": 0}, "on_each_pair's_order": {"agree": 3, "disagree": 0}, "mean_difference": -1.18, "mean_absolute_difference_as_percent_of_the_mean_size": 14.3, "mean_absolute_difference_in_changes_between_members_as_percent_of_their_mean_size": 10.7}, "PBEsol against HSE06": {"on_each_member's_sign": {"agree": 3, "disagree": 0}, "on_each_pair's_order": {"agree": 3, "disagree": 0}, "mean_difference": 1.21, "mean_absolute_difference_as_percent_of_the_mean_size": 14.7, "mean_absolute_difference_in_changes_between_members_as_percent_of_their_mean_size": 6.1}}}]}